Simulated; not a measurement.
{"reaction": "In(CH3)3 + CH3CH(CH3)OH → In(CH3CH(CH3)O)(CH3)2 + CH4", "what": "Protolysis in the gas: the CH3CH(CH3)O of CH3CH(CH3)OH takes the place of CH3 on In, and that leaves with its H.", "abbreviations": {"CH3CH(CH3)O": "isopropoxide"}, "about": "One reaction of two uncharged molecules in the gas. The first is a precursor for atomic layer or chemical vapour deposition, a fragment of one or the product of its earlier exchanges, and the other a co-reactant, etchant, by-product or radical that it may meet. Such reactions run where doses overlap, and are only analogues of those on a surface. The reaction was listed by rule, so the same pair may react faster in another way, and its molecules may never have been made. Each is taken as a monomer, though some, such as BH3 and many of Al's, dimerise. Formulas show which atoms are joined, and no multiple bonds.", "method": {"program": "PySCF 2.15.1, in Gaussian basis sets with density fitting. Elements beyond Kr have scalar-relativistic core potentials, and lighter ones no relativity.", "search": "The learned potential OrbMol-v2 searched each molecule's shapes, conformers and spins. It sought the path from random guesses with the bonds half made, and by drawing the free molecules together, and followed each saddle down on both sides. Isomers of one complex are taken to interconvert freely.", "structures": "The lowest few forms of each molecule and the lowest path's saddles were relaxed in ωB97X-D3(BJ), in def2-TZVP with def2-SVP on C and H. So were that path's intermediates, and the reactants' complex and the deepest one where the potential binds them by over 34 kJ/mol, in one whole spin. That functional also gave the harmonic vibrations (by finite differences), the dipoles, the Mayer bond orders and the Hirshfeld charges, whose free atoms are spherical, spin-restricted Hartree–Fock ones.", "energies": "Single points on those structures in def2-TZVPD, with no counterpoise correction. ωB97M-V is the main method, and each molecule has the spin that is lowest in it. Open shells are unrestricted, and so is a singlet saddle, pair's complex or molecule with a partly filled d shell, where ωB97X-D3(BJ) finds that lower. Those states were tested for stability only in that functional, from which the others start. The d⁰ molecules of Cr, Ru and Os were tested too, unless a doubt says otherwise, but are taken as open shells only where all four functionals prefer that by 8 kJ/mol or more, since exact exchange favours it. Other singlet molecules are restricted and untested. r²SCAN has no exact exchange, and usually puts barriers too low. Spin–orbit coupling is left out, but for the levels of free O, OH and halogen atoms, which are from separate first-order PBE0 runs in our DFT code.", "CCSD(T)": "On restricted Hartree–Fock orbitals with a frozen core, in def2-TZVPP, plus MP2's change on going to def2-QZVPP. It isn't extrapolated to a complete basis. Transition metals' outer s and p shells, and the d shells of Ga to Br and In to I, are correlated in these valence bases with no counterpoise correction, which overbinds their saddles and complexes (by up to 26 kJ/mol, or 39%, in a few tests in MP2).", "thermal_terms": "Ideal gases at 1 bar, of rigid rotors with unscaled harmonic vibrations, each in one conformer. The entropy of modes under about 100 cm⁻¹ is damped by Grimme's formula. All the methods share these terms.", "rates": "Transition-state theory from the free reactants over each saddle, with Eckart's tunnelling. That is in series with their meeting, as hard spheres 5 Å across, and with the products' parting, by detailed balance with such a meeting (or for a single product, with its falling apart at kT/h). They're forward rates, in the limit of high pressure, with any complex in a steady state. An error of 10 kJ/mol changes one eightfold at 300 °C. The shared entropies' error can be tenfold too, and isn't in the spread."}, "known_errors": ["Against measurements on small molecules, ωB97M-V missed three of our five marks. Its reaction enthalpies are off by 7 kJ/mol on average (8%) in 27 cases with no transition metal, which passed, and by 20 (24%) in 14 with one, which missed. Its 16 rates of abstraction are off threefold on average, which passed. Its 12 other rates are off twentyfold, and their changes between like cases by 106%, which missed. The worst are its only two of transition metals: Ti(NMe2)4 with NH3 is ten million times too slow, for no known reason, and Fe(CO)4 with H2, which changes spin, 20,000 times too fast. Its 20 activation energies are off by 7 kJ/mol (42%), which missed. In that order CCSD(T), which lacks that Ti case, is off by 6%, 16%, elevenfold, eightfold and 21%. Four more cases have no calculated rate. Nearly all the rates are of silanes and germanes, and none is of Mo, W, Ru, Rh or Ir, nor of an exchange between centres, a silylation, an addition to an oxo or a transfer of O.", "In 47 random cases with a rate, most of them small, a separate search from other random starts gave one over ten times higher in 1 (2%), by 300,000 times, and over ten times lower in 2.", "DFT refines only the potential's lowest saddle for a stage, unless that fails. "], "molecules": {"In(CH3)3": {"spin": "singlet", "reacting_bonds": ["In–C 2.15 Å, order 1.03"], "charges_e": ["In +0.60"], "dipole_D": 0.01, "symmetry_number": 6}, "CH3CH(CH3)OH": {"spin": "singlet", "reacting_bonds": ["H–O 0.96 Å, order 0.98"], "dipole_D": 1.7, "symmetry_number": 1}, "In(CH3CH(CH3)O)(CH3)2": {"spin": "singlet", "reacting_bonds": ["In–O 2.00 Å, order 0.88"], "charges_e": ["In +0.64"], "dipole_D": 2.25, "symmetry_number": 1}, "CH4": {"spin": "singlet", "reacting_bonds": ["H–C 1.10 Å, order 1.00"], "dipole_D": 0.0, "symmetry_number": 12}}, "reaction_enthalpy_at_298_K_kJ_mol": {"ωB97M-V": -71.1, "PW6B95-D3(BJ)": -75.1, "PBE0-D3(BJ)": -68.3, "r²SCAN-D4": -80.4, "CCSD(T)": -76.9, "range": "12.1 kJ/mol, 16% of their mean size", "signs": "agree"}, "of_which_zero_point_kJ_mol": -0.2, "reaction_entropy_at_298_K_J_mol_K": -43.0, "ωB97M-V_reaction_free_energy_at_1_bar_kJ_mol": {"100 °C": -54.7, "200 °C": -49.7, "300 °C": -44.6, "400 °C": -39.3}, "paths": [{"whole_spin": "singlet", "tries": 176, "path": "The lowest found. A lower one may exist.", "stages": [{"saddle_between": "the reactants' complex and the products' complex, by descents on the potential, whose saddle is like this one", "imaginary_mode_cm-1": "1351i", "enthalpy_over_the_free_reactants_at_298_K_kJ_mol": {"ωB97M-V": 29.5, "PW6B95-D3(BJ)": 31.9, "PBE0-D3(BJ)": 23.3, "r²SCAN-D4": 9.6, "CCSD(T)": 22.3, "range": "22.3 kJ/mol, 96% of their mean size", "signs": "agree"}, "of_which_zero_point_kJ_mol": -5.5, "entropy_at_298_K_J_mol_K": -183.0, "parting": ["In–C 2.42 Å, order 0.53", "H–O 1.22 Å, order 0.45"], "forming": ["In–O 2.20 Å, order 0.40", "H–C 1.44 Å, order 0.47"], "charge_on_the_first_reactants_atoms_e": 0.09, "structure_Å": "In 0.00 0.00 0.00; C 1.85 -0.22 1.04; H 2.48 0.67 0.89; H 1.70 -0.37 2.11; H 2.41 -1.09 0.65; C -1.87 -1.02 -0.07; H -2.58 -0.42 -0.65; H -2.28 -1.18 0.93; H -1.76 -2.00 -0.56; C 0.54 0.66 -2.27; H -0.22 0.78 -3.05; H 1.45 1.21 -2.56; H 0.84 -0.41 -2.30; C 0.19 4.46 -0.44; H 0.89 5.23 -0.07; H -0.84 4.78 -0.23; H 0.31 4.38 -1.53; C 0.46 3.11 0.23; H 1.51 2.82 0.00; C 0.30 3.17 1.74; H 0.52 2.19 2.20; H -0.73 3.45 2.00; H 0.98 3.91 2.19; O -0.42 2.14 -0.31; H 0.02 1.59 -1.30"}], "lowest_complexes_found": [{"what": "the reactants' complex", "enthalpy_over_the_free_reactants_at_298_K_kJ_mol": {"ωB97M-V": -53.2, "PW6B95-D3(BJ)": -46.6, "PBE0-D3(BJ)": -47.5, "r²SCAN-D4": -52.8, "range": "6.6 kJ/mol, 13% of their mean size", "signs": "agree"}, "entropy_at_298_K_J_mol_K": -171.1, "parting": ["In–C 2.17 Å, order 1.03", "H–O 0.97 Å, order 0.95"], "forming": ["In–O 2.41 Å, order 0.19", "H–C 3.01 Å, order 0.00"], "charge_on_the_first_reactants_atoms_e": -0.2}]}], "rates": {"°C": [100, 200, 300, 400], "log10_rate_constant_cm3_per_molecule_and_s": {"ωB97M-V": [-19.6, -18.9, -18.3, -17.9], "PW6B95-D3(BJ)": [-20.0, -19.1, -18.5, -18.1], "PBE0-D3(BJ)": [-18.8, -18.2, -17.8, -17.4], "r²SCAN-D4": [-17.0, -16.8, -16.6, -16.4], "CCSD(T)": [-18.7, -18.1, -17.7, -17.3], "range": [3.0, 2.3, 1.9, 1.7]}, "ωB97M-V_log10_chance_per_collision": [-10.2, -9.5, -8.9, -8.5], "ωB97M-V_limited_at_300_°C_by": "a saddle", "ωB97M-V_tunnelling_factor_at_the_highest_saddle": [3.4, 2.1, 1.7, 1.4]}, "run_times": ["search over shapes, conformers and spins, with the learned potential OrbMol-v2, 4 runs (5 to 20 atoms): 9 to 84 s each on 4 vCPUs (AMD EPYC, Intel Xeon).", "ωB97X-D3(BJ) relaxations and vibrations, and single points in four functionals, in PySCF, 3 runs (5 to 13 atoms): 15 to 356 s each on 4 vCPUs (AMD EPYC).", "ωB97X-D3(BJ) relaxations and vibrations, and single points in four functionals, in PySCF (20 atoms): 906 s on 8 vCPUs (Intel Xeon).", "search for a reaction's path, with the learned potential OrbMol-v2, 2 runs (25 atoms): 770 to 1,174 s each on 16 vCPUs (AMD EPYC).", "ωB97X-D3(BJ) saddle search and vibrations, and single points in four functionals, in PySCF (25 atoms): 1,648 s on 8 vCPUs (AMD EPYC).", "ωB97X-D3(BJ) relaxation of a complex, its vibrations, and single points in four functionals, in PySCF (25 atoms): 1,438 s on 8 vCPUs (AMD EPYC).", "CCSD(T) in a triple-zeta basis, and MP2 in that and a quadruple-zeta one, in PySCF, 2 runs (20 to 25 atoms): 3,641 to 8,417 s each on 32 vCPUs (AMD EPYC).", "CCSD(T) in a triple-zeta basis, and MP2 in that and a quadruple-zeta one, in PySCF, 2 runs (12 to 13 atoms): 253 to 517 s each on 8 vCPUs (AMD EPYC, Intel Xeon).", "CCSD(T) in a triple-zeta basis, and MP2 in that and a quadruple-zeta one, in PySCF (5 atoms): 7 s on 4 vCPUs (AMD EPYC)."]}